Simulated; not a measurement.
{"formula": "Zr2O(AsO4)2", "space_group": "C2/m", "property": "orbital make-up of the electronic states", "method": {"name": "r²SCAN, with Löwdin's projections of the states", "program": "our DFT code", "known_error": "In our tests on 61 crystals, our DFT code and VASP agreed within 0.05 eV on a centre and 1 point on a share nine times in ten, but another choice of orbitals often changes a share by 10 to 60% of itself, and typically moves a centre by 0.1 eV, or by 0.3 for an early metal's d and 0.7 for a metal's p."}, "notes": ["Our DFT code projects the states on free atoms' orbitals, made orthogonal by Löwdin's method, and our own script averages over energy, so counts and shares are approximate.", "A shell's centre is the mean energy of the middle 80% of its filled states, over all its element's atoms, and its marks are the means around their 10% and 90% points. Its count includes its share of the bonds, so a formally empty shell has one too.", "What a shell has below the lowest energy that is counted, as in the 2s bands of N, O and F, is left out, so its count can be short.", "Energies are from the valence-band top, and states are counted down to −12 eV, or −17 for As 4s. A shell may have gaps between its marks, so its centre is a mean and needn't be a level. Weight in a distant band can pull a mark far out, and the centre too.", "The shares of the highest filled and the lowest empty state are means over any states that are degenerate with them. Those within 0.3 eV can differ, since a flatter band nearby can outweigh that state.", "The rest of the states lies in shells that aren't named, such as most elements' outer s, or in no orbital, as between the atoms. Most metals' empty p shells aren't projected on, so their neighbours' counts and shares take in part of that weight.", "The remaining notes are on the crystal's structure and ground state.", "The gap in r²SCAN is typically 20 to 30% too narrow, by our tests."], "caution": "The crystal's structure or ground state is in some doubt; see the notes after the results.", "structure": {"cell": {"a": 14.041, "b": 6.864, "c": 10.437, "beta": 132.33}, "sites": [["Zr", "4i", 0.0447, 0, 0.3599], ["Zr", "4i", 0.1502, 0, 0.0946], ["As", "4i", 0.25, 0, 0.8375], ["As", "4i", 0.373, 0, 0.5437], ["O", "4i", 0.042, 0, 0.1564], ["O", "4i", 0.1115, 0, 0.6247], ["O", "4i", 0.168, 0, 0.9055], ["O", "4i", 0.2446, 0, 0.5265], ["O", "4i", 0.3221, 0, 0.3444], ["O", "8j", 0.0377, 0.3003, 0.3509], ["O", "8j", 0.1608, 0.3019, 0.0969]], "relaxed_in": "r²SCAN", "starting_structure": "a guess, made by putting other elements into another crystal's structure, and relaxing or resizing it with learned potentials"}, "values": {"filled_shells": {"Zr 4d": {"electrons_per_atom": 1.7, "centre_eV": -3.1, "lower_mark_eV": -5.9, "upper_mark_eV": -1.2}, "As 4s": {"electrons_per_atom": 0.5, "centre_eV": -8.22, "lower_mark_eV": -8.7, "upper_mark_eV": -7.5}, "As 4p": {"electrons_per_atom": 1.1, "centre_eV": -4.57, "lower_mark_eV": -5.5, "upper_mark_eV": -2.3}, "O 2p": {"electrons_per_atom": 4.9, "centre_eV": -2.14, "lower_mark_eV": -5.4, "upper_mark_eV": -0.5}}, "shares_within_0.3_eV_of_the_valence_band_top_percent": {"O 2p": 98, "Zr 4d": 1, "the rest": 1}, "shares_within_0.3_eV_of_the_conduction_band_bottom_percent": {"Zr 4d": 67, "O 2p": 13, "As 4s": 9, "As 4p": 4, "the rest": 8}, "shares_of_the_highest_filled_state_percent": {"O 2p": 99, "the rest": 1}, "shares_of_the_lowest_empty_state_percent": {"Zr 4d": 70, "O 2p": 12, "As 4s": 9, "As 4p": 3, "the rest": 6}}, "ground_state": {"method": "r²SCAN", "program": "our DFT code", "energy_above_hull_meV_per_atom": 0, "magnetic_order": "none"}, "notes_on_the_results": {"notes": ["The remaining notes are on the crystal's structure and ground state.", "Learned potentials relaxed some other structures of this formula and put them higher, and DFT didn't calculate them, so one may still be lower."]}, "run_times": {"this_property": ["Our DFT code, r²SCAN single point with density of states (26 atoms, 5×5×5 k-mesh, 10×10×10 k-mesh for the density of states): 2.0 min on 16 vCPUs (AMD EPYC)."]}}